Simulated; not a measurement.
{"formula": "Y2RuRhGe2", "space_group": "Pmc2_1", "property": "orbital make-up of the electronic states", "method": {"name": "r²SCAN, with Löwdin's projections of the states", "program": "our DFT code", "known_error": "In our tests on 61 crystals, our DFT code and VASP agreed within 0.05 eV on a centre and 1 point on a share nine times in ten, but another choice of orbitals often changes a share by 10 to 60% of itself, and typically moves a centre by 0.1 eV, or by 0.3 for an early metal's d and 0.7 for a metal's p."}, "notes": ["Our DFT code projects the states on free atoms' orbitals, made orthogonal by Löwdin's method, and our own script averages over energy, so counts and shares are approximate.", "A shell's centre is the mean energy of the middle 80% of its filled states, over all its element's atoms, and its marks are the means around their 10% and 90% points. Its count includes its share of the bonds, so a formally empty shell has one too.", "Energies are from the Fermi level, and states are counted down to −12 eV, or −17 for Y 4d, Ge 4s and Ge 4p. A shell may have gaps between its marks, so its centre is a mean and needn't be a level. Weight in a distant band can pull a mark far out, and the centre too.", "Densities of states are of both spins, and are converged to about 5%, except beside narrow peaks and in dips. Those at the Fermi level are averaged over about 0.1 eV, so beside a steep edge they take in its tail.", "The rest of the states lies in shells that aren't named, such as most elements' outer s, or in no orbital, as between the atoms. Most metals' empty p shells aren't projected on, so their neighbours' counts and shares take in part of that weight.", "The d shell of Y is wide enough to take in part of the neighbours' states, so its weight in the filled states and at the Fermi level can be too high."], "structure": {"cell": {"a": 4.363, "b": 7.345, "c": 6.992}, "sites": [["Y", "2a", 0, 0.0571, 0], ["Y", "2b", 0.5, 0.4428, 0.0155], ["Ru", "2a", 0, 0.3135, 0.6623], ["Rh", "2b", 0.5, 0.185, 0.3543], ["Ge", "2a", 0, 0.3607, 0.3057], ["Ge", "2b", 0.5, 0.1482, 0.7147]], "relaxed_in": "r²SCAN", "starting_structure": "a guess, made by putting other elements into another crystal's structure, and relaxing or resizing it with learned potentials"}, "values": {"filled_shells": {"Y 4d": {"electrons_per_atom": 2.1, "centre_eV": -2.39, "lower_mark_eV": -7.0, "upper_mark_eV": -0.4}, "Ru 4d": {"electrons_per_atom": 7.5, "centre_eV": -2.16, "lower_mark_eV": -4.1, "upper_mark_eV": -0.7}, "Rh 4d": {"electrons_per_atom": 8.4, "centre_eV": -2.62, "lower_mark_eV": -4.2, "upper_mark_eV": -1.1}, "Ge 4s": {"electrons_per_atom": 1.3, "centre_eV": -9.16, "lower_mark_eV": -9.8, "upper_mark_eV": -6.2}, "Ge 4p": {"electrons_per_atom": 2.9, "centre_eV": -3.16, "lower_mark_eV": -4.7, "upper_mark_eV": -0.7}}, "states_at_the_fermi_level_per_eV_per_atom": 0.47, "mean_states_per_eV_per_atom_in_ranges_from_the_fermi_level": {"−1.5 to 0 eV": 0.78, "−0.3 to 0 eV": 0.4, "0 to 0.3 eV": 0.45, "0 to 1.5 eV": 0.51}, "shares_at_the_fermi_level_percent": {"Y 4d": 34, "Ge 4p": 24, "Ru 4d": 20, "Rh 4d": 12, "Ge 4s": 2, "the rest": 7}, "states_at_the_fermi_level_per_eV_per_atom_of_its_element": {"Y 4d": 0.48, "Ru 4d": 0.57, "Rh 4d": 0.34, "Ge 4s": 0.029, "Ge 4p": 0.33}}, "ground_state": {"method": "r²SCAN", "program": "our DFT code", "energy_above_hull_meV_per_atom": 11, "magnetic_order": "none"}, "notes_on_the_results": {"notes": ["Within 1.5 eV of the Fermi level the density of states, per eV and atom and averaged over about 0.1 eV, is highest (1.14) at −1.25 eV. Within 1.5 eV of the Fermi level it is lowest (0.38) at +0.30 eV."]}, "run_times": {"this_property": ["Our DFT code, r²SCAN single point with density of states (12 atoms, 200 k-points, 1,350-point k-mesh for the density of states): 57 s on 16 vCPUs (AMD EPYC)."]}}